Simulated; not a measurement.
{"material": "amorphous Si₆₃Sc₃₀Ti₇ oxynitride with 38% N", "family": "silicate, aluminate and oxynitride glasses", "design": {"Al": 0, "Mg": 0, "Sr": 0, "La": 0, "Y": 0, "Sc": 30, "Ta": 0, "Ti": 7, "nitrogen": 38}, "nominal_atomic_percent": {"Si": 24.66, "Sc": 11.74, "Ti": 2.74, "O": 37.73, "N": 23.12}, "method": "One small cell of this glass, which a learned potential quenched from the melt. r²SCAN in the DFT code relaxed the atoms without spin, in a cell whose volume the potential had set, and HSE06 was run on the result. A gap lies between a cell's highest filled and lowest empty levels at Γ, so tail and defect states count. The formation energy is from the elements' crystals and O₂ and N₂ molecules, with no correction. The quench is many orders of magnitude faster than any real melt's, and the glass has no hydrogen or pores, so a deposited film may be denser or lighter. This composition may crystallise, unmix or lose nitrogen when it is really melted.", "check_against_measurements": "None of these values has been checked against measurements.", "atoms_in_the_cell": {"N": 18, "O": 30, "Sc": 10, "Si": 19, "Ti": 2}, "shows_crystalline_order": false, "formation_energy_ev_per_atom": -2.427, "r2scan_gap_ev": 2.109, "hse06_gap_ev": 3.136, "relaxation": {"converged": true, "steps": 7, "energy_change_ev": -0.25, "largest_force_left_ev_per_angstrom": 0.054}, "structure_from_the_learned_potential": {"cubic_cell_side_angstrom": 9.946, "positions_angstrom": {"N": [[5.844, 1.345, 8.395], [0.113, 8.337, 9.747], [8.031, 5.731, 6.027], [0.503, 5.346, 0.766], [6.696, 6.265, 8.418], [3.453, 3.022, 5.07], [8.33, 1.623, 6.898], [9.239, 4.203, 8.473], [7.788, 5.637, 0.775], [7.118, 8.998, 7.437], [5.997, 3.753, 9.529], [5.488, 7.063, 6.464], [0.555, 6.3, 5.206], [4.917, 8.488, 9.159], [1.079, 3.704, 6.752], [3.541, 2.979, 7.926], [3.305, 0.871, 9.81], [1.383, 1.056, 7.549]], "O": [[3.945, 7.719, 1.913], [9.131, 1.587, 4.107], [8.333, 7.754, 4.159], [4.955, 6.014, 0.393], [8.345, 0.69, 9.41], [6.69, 2.429, 2.491], [8.691, 3.135, 0.926], [3.115, 7.33, 4.388], [5.527, 8.342, 3.762], [8.798, 5.355, 3.303], [0.823, 7.835, 2.928], [3.149, 0.24, 5.672], [0.781, 3.277, 2.593], [0.418, 0.656, 1.353], [5.781, 0.436, 0.933], [2.707, 3.926, 1.025], [8.408, 9.098, 1.753], [3.145, 5.288, 6.81], [5.045, 5.599, 3.607], [0.65, 9.406, 5.353], [0.87, 6.316, 8.082], [7.233, 3.123, 4.814], [5.801, 4.107, 6.889], [1.288, 2.612, 9.397], [2.072, 8.462, 7.464], [6.985, 0.415, 4.826], [2.663, 7.044, 9.58], [4.626, 1.382, 3.614], [2.086, 1.013, 3.392], [2.097, 5.557, 3.023]], "Sc": [[5.372, 3.503, 3.982], [8.639, 3.324, 2.996], [9.123, 7.038, 1.638], [0.263, 9.834, 3.442], [1.887, 4.663, 9.115], [2.01, 1.871, 1.464], [6.115, 0.309, 2.925], [6.88, 8.382, 5.362], [6.922, 2.19, 0.53], [3.434, 7.12, 6.419]], "Si": [[9.002, 4.583, 0.191], [4.51, 7.112, 3.356], [5.295, 3.08, 8.152], [6.086, 7.81, 8.022], [8.868, 6.294, 4.632], [3.245, 1.425, 4.488], [1.724, 9.802, 6.454], [6.374, 5.387, 9.832], [1.488, 4.571, 1.923], [7.415, 0.608, 7.948], [4.863, 0.278, 9.523], [7.926, 1.698, 5.233], [2.809, 3.713, 6.454], [9.323, 9.677, 0.495], [1.563, 6.782, 3.928], [2.51, 1.741, 8.619], [4.129, 7.381, 0.333], [6.525, 5.619, 6.85], [1.317, 7.706, 8.822]], "Ti": [[9.922, 2.49, 7.747], [9.842, 5.26, 6.893]]}}, "structure_relaxed_by_dft": {"cubic_cell_side_angstrom": 9.946, "positions_angstrom": {"N": [[5.869, 1.37, 8.418], [0.164, 8.364, 9.705], [8.056, 5.666, 6.071], [0.509, 5.31, 0.825], [6.638, 6.271, 8.426], [3.443, 3.0, 5.01], [8.344, 1.617, 6.874], [9.256, 4.205, 8.478], [7.807, 5.677, 0.758], [7.132, 9.004, 7.415], [5.984, 3.774, 9.549], [5.522, 7.071, 6.432], [0.546, 6.323, 5.258], [4.947, 8.505, 9.171], [1.059, 3.687, 6.644], [3.535, 3.006, 7.899], [3.333, 0.906, 9.816], [1.404, 1.068, 7.555]], "O": [[3.909, 7.762, 1.906], [9.095, 1.574, 4.108], [8.285, 7.696, 4.177], [4.981, 6.042, 0.485], [8.353, 0.682, 9.398], [6.657, 2.442, 2.466], [8.667, 3.159, 0.941], [3.103, 7.357, 4.388], [5.509, 8.356, 3.741], [8.831, 5.32, 3.34], [0.802, 7.832, 2.953], [3.16, 0.24, 5.67], [0.778, 3.227, 2.622], [0.365, 0.665, 1.36], [5.803, 0.429, 0.929], [2.712, 3.917, 1.121], [8.408, 9.017, 1.685], [3.172, 5.277, 6.663], [5.021, 5.623, 3.542], [0.653, 9.417, 5.371], [0.959, 6.286, 8.122], [7.176, 3.106, 4.79], [5.81, 4.103, 6.907], [1.313, 2.646, 9.384], [2.119, 8.455, 7.439], [6.935, 0.424, 4.806], [2.705, 7.052, 9.584], [4.575, 1.388, 3.537], [2.069, 0.966, 3.388], [2.064, 5.534, 3.106]], "Sc": [[5.342, 3.49, 3.904], [8.635, 3.295, 3.005], [9.104, 7.023, 1.69], [0.271, 9.824, 3.468], [1.879, 4.656, 9.248], [1.955, 1.854, 1.48], [6.065, 0.316, 2.899], [6.856, 8.41, 5.343], [6.935, 2.207, 0.504], [3.478, 7.101, 6.4]], "Si": [[9.002, 4.594, 0.198], [4.487, 7.134, 3.336], [5.294, 3.099, 8.162], [6.09, 7.831, 8.01], [8.856, 6.256, 4.677], [3.234, 1.401, 4.471], [1.738, 9.807, 6.459], [6.374, 5.405, 9.856], [1.476, 4.543, 2.005], [7.436, 0.617, 7.933], [4.885, 0.304, 9.526], [7.89, 1.695, 5.228], [2.811, 3.706, 6.4], [9.325, 9.652, 0.466], [1.539, 6.796, 3.963], [2.532, 1.758, 8.617], [4.152, 7.401, 0.341], [6.534, 5.606, 6.861], [1.367, 7.717, 8.806]], "Ti": [[0.015, 2.511, 7.711], [9.876, 5.288, 6.931]]}}, "run_times": ["a learned potential's quench at 7 K/ps in LAMMPS, 4 melts to a run, 4 runs (401 atoms): 3,902 to 4,512 s each on 4 vCPUs (AMD EPYC).", "a learned potential's quench of 6 small cells in LAMMPS (79 atoms): 229 s on 4 vCPUs (AMD EPYC).", "r²SCAN relaxation, 6 runs (79 to 82 atoms): 23 to 116 s each on 16 vCPUs (AMD EPYC, Intel Xeon).", "r²SCAN single point, 6 runs (79 to 82 atoms): 5 to 22 s each on 16 vCPUs (AMD EPYC, Intel Xeon).", "HSE06 single point, 6 runs (79 to 82 atoms): 11 to 42 s each on 16 vCPUs (AMD EPYC, Intel Xeon)."]}